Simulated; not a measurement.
{"formula": "SrAg2In2", "space_group": "Pnma", "property": "Bader charges", "method": {"name": "r²SCAN, with Bader's analysis of the density", "program": "our DFT code", "known_error": "In our tests on over 100 crystals, our DFT code's and VASP's mean charges of an element differed by 0.01 e in the median, and by about 0.3 e at most, in perchlorates, where our DFT code's match a calculation with all the electrons."}, "notes": ["Sites are numbered by element in the order of the structure's list, and are given only where an element's atoms differ by 0.05 e or more.", "A Bader charge is not an oxidation state: in a salt it's usually smaller, and in an alloy it also counts how the atoms share the space.", "Our own script averages the atoms' charges, and gives any maximum of the density on a bond between two like atoms of a non-metal or metalloid to those atoms.", "Electrons between the atoms, as in an electride, count as an atom's unless the density has a maximum there."], "values": {"mean_charges_e": {"Sr": 1.42, "Ag": -0.69, "In": -0.02}, "charges_of_unlike_sites_e": {"Ag1": -0.62, "Ag2": -0.76}, "mean_basin_volumes_Å3": {"Sr": 20.9, "Ag": 26.3, "In": 26.3}}, "structure": {"cell": {"a": 8.702, "b": 4.654, "c": 12.447}, "sites": [["Sr", "4c", 0.2155, 0.25, 0.1694], ["Ag", "4c", 0.4112, 0.25, 0.487], ["Ag", "4c", 0.4894, 0.25, 0.83], ["In", "4c", 0.0988, 0.25, 0.4496], ["In", "4c", 0.1562, 0.25, 0.8622]], "relaxed_in": "r²SCAN", "starting_structure": "a guess, made by putting other elements into another crystal's structure, and relaxing or resizing it with learned potentials"}, "ground_state": {"method": "r²SCAN", "program": "our DFT code", "energy_above_hull_meV_per_atom": 25, "magnetic_order": "none"}, "run_times": {"this_property": ["Our DFT code, r²SCAN single point with Bader charges (20 atoms, 180 k-points): 43 s on 16 vCPUs (Intel Xeon)."]}}